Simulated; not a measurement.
{"series": "Ordered monolayers: R = 1H,1H,2H,2H-perfluorodecyl; bare α-Al₂O₃(0001); 3.41 molecules per nm²", "what_changes": "the head", "about": "These values are gathered from the members' own records, and the series may have further members that aren't given here. A pair of members is compared in the methods that have both. The methods disagree on it if two put it in opposite orders, each by more than any stated margin, and it's otherwise too close to tell if one is within that margin. Signs are counted likewise. A percentage is null where the mean size is within the margin. Agreement between methods doesn't show that they're right.", "quantities": [{"quantity": "the energy of the equation, per molecule, in eV", "methods_and_checks": ["Plane-wave PAW DFT in VASP 6.6.1, at 0 K with no vibrations. rev-vdW-DF2 relaxed the structures, and r²SCAN+rVV10, optB88-vdW and BEEF-vdW are single points on those. These calculations missed our marks against measured monolayers, as their changes of work function are off by 69 to 87%, mostly too negative, and their energies are unchecked. A second, harder search of 55 random layers found a packing over 0.1 eV lower for 3 of them, by up to 0.3 eV (16%). It moved their changes of work function, which depend strongly on the packing, by about 0.14 eV (12%) on average, and by up to 1.6 eV."], "members": [{"member": "R–COOH → RCOO* + H*", "note": "One of the face's Al has moved by 1.6 Å under the layer, and the values include that change of the face.", "rev-vdW-DF2": -2.93, "r²SCAN+rVV10": -3.29, "optB88-vdW": -3.56, "BEEF-vdW": -2.99}, {"member": "R–NH₂ → RNH₂*", "rev-vdW-DF2": -2.28, "r²SCAN+rVV10": -2.66, "optB88-vdW": -2.88, "BEEF-vdW": -2.14}, {"member": "R–OH → RO* + H*", "rev-vdW-DF2": -2.39, "r²SCAN+rVV10": -2.78, "optB88-vdW": -3.04, "BEEF-vdW": -2.3}, {"member": "R–PO(OH)₂ → RPO₃H* + H*", "note": "Protons moved as it relaxed. In each cell the molecules have given 4 to the face, where by the equation they give 2. The values are of the relaxed structure. One of the face's Al has moved by 1.1 Å under the layer, and the values include that change of the face.", "rev-vdW-DF2": -4.11, "r²SCAN+rVV10": -4.57, "optB88-vdW": -4.76, "BEEF-vdW": -3.73}, {"member": "R–SH → RS* + H*", "rev-vdW-DF2": -2.12, "r²SCAN+rVV10": -2.52, "optB88-vdW": -2.73, "BEEF-vdW": -1.93}, {"member": "R–SO₃H → RSO₃* + H*", "rev-vdW-DF2": -3.35, "r²SCAN+rVV10": -3.78, "optB88-vdW": -4.08, "BEEF-vdW": -3.29}], "agreement": {"margin": 0.1, "all methods": {"on_each_member's_sign": {"agree": 6, "disagree": 0}, "on_each_pair's_order": {"agree": 15, "disagree": 0}}, "r²SCAN+rVV10 against rev-vdW-DF2": {"on_each_member's_sign": {"agree": 6, "disagree": 0}, "on_each_pair's_order": {"agree": 15, "disagree": 0}, "mean_difference": -0.403, "mean_absolute_difference_as_percent_of_the_mean_size": 14.1, "mean_absolute_difference_in_changes_between_members_as_percent_of_their_mean_size": 4.8}, "optB88-vdW against rev-vdW-DF2": {"on_each_member's_sign": {"agree": 6, "disagree": 0}, "on_each_pair's_order": {"agree": 15, "disagree": 0}, "mean_difference": -0.645, "mean_absolute_difference_as_percent_of_the_mean_size": 22.5, "mean_absolute_difference_in_changes_between_members_as_percent_of_their_mean_size": 5.8}, "BEEF-vdW against rev-vdW-DF2": {"on_each_member's_sign": {"agree": 6, "disagree": 0}, "on_each_pair's_order": {"agree": 15, "disagree": 0}, "mean_difference": 0.133, "mean_absolute_difference_as_percent_of_the_mean_size": 5.4, "mean_absolute_difference_in_changes_between_members_as_percent_of_their_mean_size": 19.3}}}, {"quantity": "the change of work function, in eV", "methods_and_checks": ["Plane-wave PAW DFT in VASP 6.6.1, at 0 K with no vibrations. rev-vdW-DF2 relaxed the structures, and r²SCAN+rVV10, optB88-vdW and BEEF-vdW are single points on those. These calculations missed our marks against measured monolayers, as their changes of work function are off by 69 to 87%, mostly too negative, and their energies are unchecked. A second, harder search of 55 random layers found a packing over 0.1 eV lower for 3 of them, by up to 0.3 eV (16%). It moved their changes of work function, which depend strongly on the packing, by about 0.14 eV (12%) on average, and by up to 1.6 eV."], "members": [{"member": "R–COOH → RCOO* + H*", "note": "One of the face's Al has moved by 1.6 Å under the layer, and the values include that change of the face.", "rev-vdW-DF2": 0.63, "r²SCAN+rVV10": 0.66, "optB88-vdW": 0.65, "BEEF-vdW": 0.73}, {"member": "R–NH₂ → RNH₂*", "rev-vdW-DF2": -1.09, "r²SCAN+rVV10": -1.06, "optB88-vdW": -1.09, "BEEF-vdW": -1.08}, {"member": "R–OH → RO* + H*", "rev-vdW-DF2": 1.02, "r²SCAN+rVV10": 1.11, "optB88-vdW": 1.03, "BEEF-vdW": 1.11}, {"member": "R–PO(OH)₂ → RPO₃H* + H*", "note": "Protons moved as it relaxed. In each cell the molecules have given 4 to the face, where by the equation they give 2. The values are of the relaxed structure. One of the face's Al has moved by 1.1 Å under the layer, and the values include that change of the face.", "rev-vdW-DF2": 1.47, "r²SCAN+rVV10": 1.59, "optB88-vdW": 1.5, "BEEF-vdW": 1.61}, {"member": "R–SH → RS* + H*", "rev-vdW-DF2": 0.9, "r²SCAN+rVV10": 1.0, "optB88-vdW": 0.92, "BEEF-vdW": 0.99}, {"member": "R–SO₃H → RSO₃* + H*", "rev-vdW-DF2": 0.93, "r²SCAN+rVV10": 1.01, "optB88-vdW": 0.94, "BEEF-vdW": 1.01}], "agreement": {"margin": 0.3, "all methods": {"on_each_member's_sign": {"agree": 6, "disagree": 0}, "on_each_pair's_order": {"agree": 10, "disagree": 0, "too_close_to_tell": 5}}, "r²SCAN+rVV10 against rev-vdW-DF2": {"on_each_member's_sign": {"agree": 6, "disagree": 0}, "on_each_pair's_order": {"agree": 10, "disagree": 0, "too_close_to_tell": 5}, "mean_difference": 0.075, "mean_absolute_difference_as_percent_of_the_mean_size": 7.5, "mean_absolute_difference_in_changes_between_members_as_percent_of_their_mean_size": 4.8}, "optB88-vdW against rev-vdW-DF2": {"on_each_member's_sign": {"agree": 6, "disagree": 0}, "on_each_pair's_order": {"agree": 10, "disagree": 0, "too_close_to_tell": 5}, "mean_difference": 0.015, "mean_absolute_difference_as_percent_of_the_mean_size": 1.5, "mean_absolute_difference_in_changes_between_members_as_percent_of_their_mean_size": 1.4}, "BEEF-vdW against rev-vdW-DF2": {"on_each_member's_sign": {"agree": 6, "disagree": 0}, "on_each_pair's_order": {"agree": 10, "disagree": 0, "too_close_to_tell": 5}, "mean_difference": 0.085, "mean_absolute_difference_as_percent_of_the_mean_size": 8.4, "mean_absolute_difference_in_changes_between_members_as_percent_of_their_mean_size": 5.1}}}]}